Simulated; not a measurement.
{"formula": "HfPd4Au3", "space_group": "P4/mmm", "property": "orbital make-up of the electronic states", "method": {"name": "r²SCAN, with Löwdin's projections of the states", "program": "our DFT code", "known_error": "In our tests on 61 crystals, our DFT code and VASP agreed within 0.05 eV on a centre and 1 point on a share nine times in ten, but another choice of orbitals often changes a share by 10 to 60% of itself, and typically moves a centre by 0.1 eV, or by 0.3 for an early metal's d and 0.7 for a metal's p."}, "notes": ["Our DFT code projects the states on free atoms' orbitals, made orthogonal by Löwdin's method, and our own script averages over energy, so counts and shares are approximate.", "A shell's centre is the mean energy of the middle 80% of its filled states, over all its element's atoms, and its marks are the means around their 10% and 90% points. Its count includes its share of the bonds, so a formally empty shell has one too.", "Energies are from the Fermi level, and states are counted down to −12 eV, or −17 for Hf 5d. A shell may have gaps between its marks, so its centre is a mean and needn't be a level. Weight in a distant band can pull a mark far out, and the centre too.", "Densities of states are of both spins, and are converged to about 5%, except beside narrow peaks and in dips. Those at the Fermi level are averaged over about 0.1 eV, so beside a steep edge they take in its tail.", "These states are calculated without spin–orbit coupling, which would split Au 5d and Hf 5d."], "caution": "Some of these results are doubtful; see the notes after them.", "structure": {"cell": {"a": 4.101, "c": 7.772}, "sites": [["Hf", "1a", 0, 0, 0], ["Pd", "4i", 0, 0.5, 0.243], ["Au", "1b", 0, 0, 0.5], ["Au", "1c", 0.5, 0.5, 0], ["Au", "1d", 0.5, 0.5, 0.5]], "relaxed_in": "r²SCAN", "starting_structure": "a guess, made by putting other elements into another crystal's structure, and relaxing or resizing it with learned potentials"}, "values": {"filled_shells": {"Hf 5d": {"electrons_per_atom": 2.8, "centre_eV": -3.31, "lower_mark_eV": -6.1, "upper_mark_eV": -0.6}, "Pd 4d": {"electrons_per_atom": 9.3, "centre_eV": -2.72, "lower_mark_eV": -5.1, "upper_mark_eV": -1.1}, "Au 5d": {"electrons_per_atom": 9.7, "centre_eV": -4.29, "lower_mark_eV": -5.9, "upper_mark_eV": -1.7}}, "states_at_the_fermi_level_per_eV_per_atom": 0.21, "mean_states_per_eV_per_atom_in_ranges_from_the_fermi_level": {"−1.5 to 0 eV": 0.94, "−0.3 to 0 eV": 0.3, "0 to 0.3 eV": 0.17, "0 to 1.5 eV": 0.3}, "shares_at_the_fermi_level_percent": {"Pd 4d": 24, "Hf 5d": 18, "Au 5d": 16, "the rest": 43}, "states_at_the_fermi_level_per_eV_per_atom_of_its_element": {"Hf 5d": 0.31, "Pd 4d": 0.1, "Au 5d": 0.089}}, "ground_state": {"method": "r²SCAN", "program": "our DFT code", "energy_above_hull_meV_per_atom": 0, "magnetic_order": "none"}, "notes_on_the_results": {"notes": ["Within 1.5 eV of the Fermi level the density of states, per eV and atom and averaged over about 0.1 eV, is highest (1.68) at −1.45 eV. Within 1.5 eV of the Fermi level it is lowest (0.093) at +0.45 eV.", "The rest of the states lies in shells that aren't named, such as most elements' outer s, or in no orbital, as between the atoms. At the Fermi level it is so large that the named shells are a poor description. Most metals' empty p shells aren't projected on, so their neighbours' counts and shares take in part of that weight."]}, "run_times": {"this_property": ["Our DFT code, r²SCAN single point with density of states (8 atoms, 405 k-points, 2,304-point k-mesh for the density of states): 17 s on 16 vCPUs (AMD EPYC)."]}}